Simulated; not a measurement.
{"material": "P-4m2 AlInAs₂(100) [zincblende (110)] on P6₃/mmc BN(0001)", "family": "junctions of semiconductors and insulators", "design": {"substrate": "BN", "film": "AlInAs2", "fit": 1}, "method": "One abrupt interface between two stoichiometric slabs in vacuum, at 0 K, with the film strained to the substrate. Indices are on the axes of each space group's standard setting. Each crystal was relaxed beforehand in r²SCAN+rVV10 in VASP. The learned potential PET-MAD ranked its faces and endings, and with D3 chose the arrangement, and but for magnetic metals and some other magnets set the film's thinning and inner displacements and each slab's far face, which DFT holds as they are. r²SCAN+rVV10 in our DFT code (PAW, 480 eV, dipole correction) relaxed up to 6 Å on each side of the interface, and the same atoms of each slab alone, for up to three pairs of endings. The values are those of the pair with the highest work of separation less the cost of its two cuts, which is the potential's less what the bare slabs gain in DFT. Band edges are those of the unstrained bulk crystals in HSE06, plus any spin–orbit shift from r²SCAN in VASP, lined up by the atoms' potentials in each slab's middle, and followed to the interface along any field there.", "check_against_measurements": {"summary": "The valence offsets were compared with published measurements on 103 pairs, whatever face was measured, and the conduction offsets on 40, many of them derived from measured gaps. They were 0.91 and 0.93 eV off (root mean square). Half of the valence offsets were within 0.38 eV, but 19 missed by over 1 eV, and the worst by 3.9 eV. Sorted afterwards, those with a face that is said to be made neutral by a partly filled plane, or with a warning of a field, did no better than predicting no change, and those with a gap of over 6 eV were about 1.2 eV off. The work and the dipole are unchecked. About a fifth of the library was added after this comparison: most of its magnets, ordered alloys and semimetals, every crystal of over 24 atoms, and those with Pr, Nd or a noble gas.", "properties": {"valence offset": {"bar": "missed, with a mean error in a change of 0.92 eV, against a bar of 0.35 and 1.76 for predicting no change", "least_change_taken_as_resolved": "0.95 eV"}, "conduction offset": {"bar": "missed, with a mean error in a change of 0.70 eV, against a bar of 0.35 and 1.42 for predicting no change", "least_change_taken_as_resolved": "0.95 eV"}}}, "warnings": ["Under this face, AlInAs₂'s ordered cell has planes with unlike shares of In and Al, where a random alloy's are alike. So its bare levels and the values belong to this ordering and ending, and needn't be the alloy's.", "AlInAs₂ is a small ordered cell, which stands for a crystal whose mixed atoms are usually disordered. Its gap and band edges may differ from a random one's by a few tenths of an eV.", "Nothing tests how far the two crystals would react in time, or whether this interface could be grown. Other faces, endings or oxygen contents can give very different values."], "substrate": {"formula": "BN", "space_group": "P6_3/mmc", "lattice_lengths_A": [2.502, 2.502, 6.471], "face": "(0001)", "cells_in_the_ending": 1, "outer_planes_before_relaxing": "BN, BN at 3.2 Å", "on_the_relaxed_bare_face": "each element's outermost atom lies at a depth of 0.0 Å for N and 0.0 Å for B", "hse06_gap_eV": 5.52, "r2scan_rvv10_gap_without_spin_orbit_coupling_eV": 4.72, "spin_orbit_coupling_included": false, "bare_ionisation_energy_eV": 6.64, "bare_electron_affinity_eV": 1.13}, "film": {"formula": "AlInAs2", "space_group": "P-4m2", "lattice_lengths_A": [4.14, 4.14, 5.898], "face": "(100)", "cells_in_the_ending": 1, "outer_planes_before_relaxing": "InAs, AlAs at 2.1 Å", "on_the_relaxed_bare_face": "each element's outermost atom lies at a depth of 0.0 Å for As, 0.6 Å for In and 2.2 Å for Al", "note": "The lattice lengths are the unstrained crystal's, and the bare levels the strained film's.", "hse06_gap_eV": 1.4, "r2scan_rvv10_gap_without_spin_orbit_coupling_eV": 1.22, "spin_orbit_coupling_included": true, "bare_ionisation_energy_eV": 5.37, "bare_electron_affinity_eV": 3.97}, "fit": "3 cells of AlInAs₂(100) on 14 of BN(0001), with [010] along [1-100], in 75.9 Å² and 240 atoms; the film is strained by +4.7% and −1.0% in the plane and −0.6% along its normal", "values": {"valence_offset_eV": 1.47, "conduction_offset_eV": -2.65, "work_of_separation_J_per_m2": 0.25, "shortest_distance_across_A": 3.47, "interface_dipole_eV": 0.19, "alignment": "straddling (type I), with the lower conduction edge in AlInAs₂ and the higher valence edge in AlInAs₂"}, "standard_errors": {}, "definitions": {"valence_offset_eV": "The film's valence edge less the substrate's.", "conduction_offset_eV": "The film's conduction edge less the substrate's.", "work_of_separation_J_per_m2": "The energy to part the interface into two relaxed slabs, with the film still strained.", "shortest_distance_across_A": "The shortest distance between an atom of the substrate and one of the film.", "interface_dipole_eV": "How far joining raises the film's levels against the substrate's, from where a common vacuum level puts them."}, "search": ["the learned potential PET-MAD, with D3's dispersion, relaxed 32 placings of 2 pairs of endings, and has a work of separation of 0.22 J/m² for this one", "BN ends, before relaxing and in one cell of its face, in BN, BN at 3.2 Å", "AlInAs₂ ends, before relaxing and in one cell of its face, in InAs, AlAs at 2.1 Å", "AlInAs₂'s indices are on its ordered cell's axes, and its (100) is the (110) face of its parent zincblende"], "other_endings": ["in the same DFT with AlInAs₂ ending in AlAs, InAs at 2.1 Å, which ranks 0.03 J/m² behind: valence offset +1.29 eV, conduction offset −2.83 eV, dipole +0.16 eV and work of separation 0.22 J/m², with a bare ionisation energy of 5.51 eV for AlInAs₂ and As–N nearest across (its joined cell's furthest atom, of Al, moved 0.60 Å)"], "bonding": "shortest distance across 3.47 Å (As–B, the film's atom first); contacts within 1.17 times their covalent radii and 0.7 Å of both atoms' shortest: none", "structure": {"cell_A": [[0.0, 4.334, 0.0], [-17.516, 0.0, 0.0], [0.0, 0.0, 57.6]], "symbols": "B N B N B N B N B N B N B N B N B N B N B N B N B N B N B N B N B N B N B N B N B N B N B N B N B N B N B N B N B N B N B N B N B N B N B N B N B N B N B N B N B N B N B N B N B N B N B N B N B N B N B N B N B N B N B N B N B N B N B N B N B N B N B N B N B N B N B N B N B N B N B N B N B N B N B N B N B N B N B N B N B N B N B N B N Al As In As Al As In As Al As In As Al As In As Al As In As Al As In As Al As In As Al As In As Al As In As Al As In As Al As In As Al As In As Al As In As Al As In As Al As In As Al As In As Al As In As Al As In As", "substrate_atoms": 168, "positions_from_the_learned_potential_A": [[-15.0, 1.44, 7.28], [-13.75, 0.72, 7.28], [-13.77, 0.71, 10.61], [-15.02, 1.44, 10.61], [-15.01, 1.44, 13.97], [-13.76, 0.72, 13.97], [-13.76, 0.72, 17.21], [-15.01, 1.44, 17.21], [-15.01, 1.44, 20.58], [-13.76, 0.72, 20.57], [-13.77, 0.73, 23.91], [-15.02, 1.45, 23.92], [-16.25, 3.61, 7.28], [-15.0, 2.89, 7.28], [-15.02, 2.88, 10.61], [-16.27, 3.6, 10.61], [-16.26, 3.61, 13.97], [-15.01, 2.89, 13.97], [-15.01, 2.89, 17.21], [-16.26, 3.61, 17.21], [-16.26, 3.61, 20.57], [-15.01, 2.89, 20.57], [-15.02, 2.89, 23.93], [-16.27, 3.62, 23.95], [-12.49, 1.44, 7.28], [-11.24, 0.72, 7.28], [-11.27, 0.71, 10.61], [-12.52, 1.44, 10.61], [-12.51, 1.44, 13.97], [-11.26, 0.72, 13.97], [-11.26, 0.72, 17.21], [-12.51, 1.44, 17.21], [-12.5, 1.44, 20.57], [-11.25, 0.72, 20.57], [-11.27, 0.73, 23.92], [-12.52, 1.45, 23.89], [-13.75, 3.61, 7.28], [-12.49, 2.89, 7.28], [-12.52, 2.88, 10.61], [-13.77, 3.6, 10.61], [-13.76, 3.61, 13.97], [-12.51, 2.89, 13.97], [-12.51, 2.89, 17.21], [-13.76, 3.61, 17.21], [-13.76, 3.61, 20.57], [-12.51, 2.89, 20.57], [-12.52, 2.89, 23.91], [-13.77, 3.62, 23.9], [-9.99, 1.44, 7.28], [-8.74, 0.72, 7.28], [-8.77, 0.71, 10.61], [-10.02, 1.44, 10.61], [-10.01, 1.44, 13.97], [-8.76, 0.72, 13.97], [-8.76, 0.72, 17.21], [-10.01, 1.44, 17.21], [-10.01, 1.44, 20.57], [-8.75, 0.72, 20.56], [-8.76, 0.72, 23.92], [-10.02, 1.45, 23.95], [-11.24, 3.61, 7.28], [-9.99, 2.89, 7.28], [-10.02, 2.88, 10.61], [-11.27, 3.6, 10.61], [-11.26, 3.61, 13.97], [-10.01, 2.89, 13.97], [-10.01, 2.89, 17.21], [-11.26, 3.61, 17.21], [-11.26, 3.61, 20.57], [-10.0, 2.89, 20.57], [-10.01, 2.89, 23.94], [-11.27, 3.62, 23.94], [-7.49, 1.44, 7.28], [-6.24, 0.72, 7.28], [-6.27, 0.71, 10.61], [-7.52, 1.44, 10.61], [-7.51, 1.44, 13.97], [-6.26, 0.72, 13.97], [-6.26, 0.72, 17.21], [-7.51, 1.44, 17.21], [-7.5, 1.45, 20.56], [-6.25, 0.72, 20.56], [-6.26, 0.72, 23.89], [-7.51, 1.45, 23.87], [-8.74, 3.61, 7.28], [-7.49, 2.89, 7.28], [-7.52, 2.88, 10.61], [-8.77, 3.6, 10.61], [-8.76, 3.61, 13.97], [-7.51, 2.89, 13.97], [-7.51, 2.89, 17.21], [-8.76, 3.61, 17.21], [-8.75, 3.61, 20.56], [-7.5, 2.89, 20.56], [-7.52, 2.89, 23.9], [-8.76, 3.61, 23.92], [-4.99, 1.44, 7.28], [-3.74, 0.72, 7.28], [-3.76, 0.71, 10.61], [-5.01, 1.44, 10.61], [-5.0, 1.44, 13.97], [-3.75, 0.72, 13.97], [-3.75, 0.72, 17.21], [-5.0, 1.44, 17.21], [-5.0, 1.45, 20.56], [-3.75, 0.73, 20.56], [-3.76, 0.72, 23.91], [-5.01, 1.44, 23.91], [-6.24, 3.61, 7.28], [-4.99, 2.89, 7.28], [-5.01, 2.88, 10.61], [-6.27, 3.6, 10.61], [-6.26, 3.61, 13.97], [-5.0, 2.89, 13.97], [-5.0, 2.89, 17.21], [-6.26, 3.61, 17.21], [-6.25, 3.61, 20.56], [-5.0, 2.89, 20.56], [-5.01, 2.89, 23.91], [-6.26, 3.61, 23.9], [-2.49, 1.44, 7.28], [-1.23, 0.72, 7.28], [-1.26, 0.71, 10.61], [-2.51, 1.44, 10.61], [-2.5, 1.44, 13.97], [-1.25, 0.72, 13.97], [-1.25, 0.72, 17.21], [-2.5, 1.44, 17.21], [-2.5, 1.45, 20.57], [-1.24, 0.73, 20.57], [-1.26, 0.72, 23.89], [-2.51, 1.44, 23.88], [-3.74, 3.61, 7.28], [-2.49, 2.89, 7.28], [-2.51, 2.88, 10.61], [-3.76, 3.6, 10.61], [-3.75, 3.61, 13.97], [-2.5, 2.89, 13.97], [-2.5, 2.89, 17.21], [-3.75, 3.61, 17.21], [-3.75, 3.61, 20.56], [-2.49, 2.9, 20.56], [-2.51, 2.89, 23.9], [-3.76, 3.61, 23.92], [-17.5, 1.44, 7.28], [-16.25, 0.72, 7.28], [-16.27, 0.71, 10.61], [-0.01, 1.44, 10.61], [0.0, 1.44, 13.97], [-16.26, 0.72, 13.97], [-16.26, 0.72, 17.21], [0.0, 1.44, 17.21], [-17.51, 1.45, 20.57], [-16.26, 0.73, 20.57], [-16.27, 0.72, 23.92], [-0.01, 1.45, 23.91], [-1.23, 3.61, 7.28], [-17.5, 2.89, 7.28], [-0.01, 2.88, 10.61], [-1.26, 3.6, 10.61], [-1.25, 3.61, 13.97], [0.0, 2.89, 13.97], [0.0, 2.89, 17.21], [-1.25, 3.61, 17.21], [-1.25, 3.62, 20.57], [-17.51, 2.9, 20.57], [-0.01, 2.89, 23.92], [-1.26, 3.61, 23.89], [-8.77, 2.25, 49.61], [-9.81, 0.08, 50.32], [-11.28, 0.07, 48.1], [-6.98, 2.24, 47.96], [-8.4, 2.24, 45.92], [-9.7, 0.08, 45.96], [-11.31, 0.07, 43.88], [-7.01, 2.24, 43.89], [-8.38, 2.24, 41.83], [-9.68, 0.07, 41.83], [-11.31, 0.07, 39.77], [-7.01, 2.24, 39.77], [-8.38, 2.24, 37.71], [-9.68, 0.07, 37.71], [-11.31, 0.07, 35.65], [-7.01, 2.24, 35.66], [-8.38, 2.24, 33.6], [-9.68, 0.07, 33.6], [-11.31, 0.07, 31.56], [-7.02, 2.24, 31.54], [-8.37, 2.23, 29.43], [-9.66, 0.07, 29.46], [-11.72, 0.08, 27.87], [-7.2, 2.24, 27.28], [-2.93, 2.25, 49.61], [-3.97, 0.08, 50.32], [-5.44, 0.07, 48.1], [-1.14, 2.24, 47.96], [-2.56, 2.24, 45.92], [-3.86, 0.08, 45.96], [-5.47, 0.07, 43.88], [-1.17, 2.24, 43.89], [-2.54, 2.24, 41.83], [-3.84, 0.07, 41.83], [-5.47, 0.07, 39.77], [-1.17, 2.24, 39.77], [-2.54, 2.24, 37.71], [-3.84, 0.07, 37.71], [-5.47, 0.07, 35.65], [-1.17, 2.24, 35.66], [-2.54, 2.24, 33.6], [-3.84, 0.07, 33.6], [-5.47, 0.07, 31.56], [-1.19, 2.24, 31.53], [-2.53, 2.23, 29.43], [-3.82, 0.07, 29.46], [-5.88, 0.07, 27.86], [-1.35, 2.23, 27.28], [-14.61, 2.25, 49.61], [-15.65, 0.08, 50.32], [-17.12, 0.07, 48.1], [-12.82, 2.24, 47.96], [-14.24, 2.24, 45.92], [-15.54, 0.08, 45.96], [-17.15, 0.07, 43.88], [-12.85, 2.24, 43.89], [-14.22, 2.24, 41.83], [-15.51, 0.07, 41.83], [-17.15, 0.07, 39.77], [-12.85, 2.24, 39.77], [-14.22, 2.24, 37.71], [-15.51, 0.07, 37.71], [-17.15, 0.07, 35.65], [-12.85, 2.24, 35.66], [-14.22, 2.24, 33.6], [-15.51, 0.07, 33.6], [-17.15, 0.07, 31.56], [-12.87, 2.24, 31.54], [-14.2, 2.24, 29.43], [-15.49, 0.07, 29.46], [-0.03, 0.07, 27.87], [-13.04, 2.24, 27.27]], "relaxed_positions_A": [[-15.0, 1.44, 7.28], [-13.75, 0.72, 7.28], [-13.77, 0.71, 10.61], [-15.02, 1.44, 10.61], [-15.01, 1.44, 13.97], [-13.76, 0.72, 13.97], [-13.76, 0.72, 17.21], [-15.01, 1.44, 17.21], [-15.01, 1.44, 20.55], [-13.76, 0.72, 20.55], [-13.77, 0.73, 23.87], [-15.02, 1.45, 23.88], [-16.25, 3.61, 7.28], [-15.0, 2.89, 7.28], [-15.02, 2.88, 10.61], [-16.27, 3.6, 10.61], [-16.26, 3.61, 13.97], [-15.01, 2.89, 13.97], [-15.01, 2.89, 17.21], [-16.26, 3.61, 17.21], [-16.26, 3.61, 20.55], [-15.01, 2.89, 20.55], [-15.02, 2.9, 23.89], [-16.27, 3.62, 23.91], [-12.49, 1.44, 7.28], [-11.24, 0.72, 7.28], [-11.27, 0.71, 10.61], [-12.52, 1.44, 10.61], [-12.51, 1.44, 13.97], [-11.26, 0.72, 13.97], [-11.26, 0.72, 17.21], [-12.51, 1.44, 17.21], [-12.51, 1.44, 20.55], [-11.26, 0.72, 20.55], [-11.27, 0.73, 23.87], [-12.52, 1.45, 23.85], [-13.75, 3.61, 7.28], [-12.49, 2.89, 7.28], [-12.52, 2.88, 10.61], [-13.77, 3.6, 10.61], [-13.76, 3.61, 13.97], [-12.51, 2.89, 13.97], [-12.51, 2.89, 17.21], [-13.76, 3.61, 17.21], [-13.76, 3.61, 20.55], [-12.51, 2.89, 20.55], [-12.52, 2.9, 23.87], [-13.77, 3.62, 23.86], [-9.99, 1.44, 7.28], [-8.74, 0.72, 7.28], [-8.77, 0.71, 10.61], [-10.02, 1.44, 10.61], [-10.01, 1.44, 13.97], [-8.76, 0.72, 13.97], [-8.76, 0.72, 17.21], [-10.01, 1.44, 17.21], [-10.01, 1.45, 20.55], [-8.76, 0.72, 20.54], [-8.76, 0.73, 23.87], [-10.02, 1.46, 23.89], [-11.24, 3.61, 7.28], [-9.99, 2.89, 7.28], [-10.02, 2.88, 10.61], [-11.27, 3.6, 10.61], [-11.26, 3.61, 13.97], [-10.01, 2.89, 13.97], [-10.01, 2.89, 17.21], [-11.26, 3.61, 17.21], [-11.26, 3.61, 20.55], [-10.01, 2.89, 20.55], [-10.01, 2.9, 23.89], [-11.27, 3.62, 23.9], [-7.49, 1.44, 7.28], [-6.24, 0.72, 7.28], [-6.27, 0.71, 10.61], [-7.52, 1.44, 10.61], [-7.51, 1.44, 13.97], [-6.26, 0.72, 13.97], [-6.26, 0.72, 17.21], [-7.51, 1.44, 17.21], [-7.51, 1.45, 20.54], [-6.26, 0.72, 20.54], [-6.26, 0.73, 23.85], [-7.51, 1.45, 23.83], [-8.74, 3.61, 7.28], [-7.49, 2.89, 7.28], [-7.52, 2.88, 10.61], [-8.77, 3.6, 10.61], [-8.76, 3.61, 13.97], [-7.51, 2.89, 13.97], [-7.51, 2.89, 17.21], [-8.76, 3.61, 17.21], [-8.76, 3.61, 20.55], [-7.51, 2.89, 20.54], [-7.51, 2.9, 23.86], [-8.76, 3.62, 23.87], [-4.99, 1.44, 7.28], [-3.74, 0.72, 7.28], [-3.76, 0.71, 10.61], [-5.01, 1.44, 10.61], [-5.0, 1.44, 13.97], [-3.75, 0.72, 13.97], [-3.75, 0.72, 17.21], [-5.0, 1.44, 17.21], [-5.0, 1.45, 20.54], [-3.75, 0.72, 20.54], [-3.76, 0.73, 23.87], [-5.01, 1.45, 23.88], [-6.24, 3.61, 7.28], [-4.99, 2.89, 7.28], [-5.01, 2.88, 10.61], [-6.27, 3.6, 10.61], [-6.26, 3.61, 13.97], [-5.0, 2.89, 13.97], [-5.0, 2.89, 17.21], [-6.26, 3.61, 17.21], [-6.26, 3.61, 20.54], [-5.0, 2.89, 20.54], [-5.01, 2.9, 23.88], [-6.26, 3.62, 23.87], [-2.49, 1.44, 7.28], [-1.23, 0.72, 7.28], [-1.26, 0.71, 10.61], [-2.51, 1.44, 10.61], [-2.5, 1.44, 13.97], [-1.25, 0.72, 13.97], [-1.25, 0.72, 17.21], [-2.5, 1.44, 17.21], [-2.5, 1.45, 20.54], [-1.25, 0.73, 20.55], [-1.26, 0.73, 23.86], [-2.51, 1.45, 23.85], [-3.74, 3.61, 7.28], [-2.49, 2.89, 7.28], [-2.51, 2.88, 10.61], [-3.76, 3.6, 10.61], [-3.75, 3.61, 13.97], [-2.5, 2.89, 13.97], [-2.5, 2.89, 17.21], [-3.75, 3.61, 17.21], [-3.75, 3.61, 20.54], [-2.5, 2.89, 20.54], [-2.51, 2.9, 23.87], [-3.76, 3.62, 23.88], [-17.5, 1.44, 7.28], [-16.25, 0.72, 7.28], [-16.27, 0.71, 10.61], [-0.01, 1.44, 10.61], [0.0, 1.44, 13.97], [-16.26, 0.72, 13.97], [-16.26, 0.72, 17.21], [0.0, 1.44, 17.21], [-17.51, 1.45, 20.55], [-16.26, 0.72, 20.55], [-16.27, 0.73, 23.88], [-0.01, 1.45, 23.87], [-1.23, 3.61, 7.28], [-17.5, 2.89, 7.28], [-0.01, 2.88, 10.61], [-1.26, 3.6, 10.61], [-1.25, 3.61, 13.97], [0.0, 2.89, 13.97], [0.0, 2.89, 17.21], [-1.25, 3.61, 17.21], [-1.25, 3.62, 20.55], [-17.52, 2.89, 20.55], [-0.01, 2.9, 23.88], [-1.26, 3.62, 23.86], [-8.78, 2.25, 49.59], [-9.82, 0.08, 50.29], [-11.29, 0.07, 48.08], [-6.99, 2.24, 47.93], [-8.41, 2.24, 45.89], [-9.71, 0.08, 45.94], [-11.32, 0.07, 43.86], [-7.02, 2.24, 43.86], [-8.39, 2.24, 41.8], [-9.69, 0.07, 41.8], [-11.32, 0.07, 39.74], [-7.02, 2.24, 39.74], [-8.39, 2.24, 37.69], [-9.69, 0.07, 37.68], [-11.32, 0.07, 35.63], [-7.02, 2.24, 35.63], [-8.39, 2.24, 33.57], [-9.69, 0.07, 33.57], [-11.32, 0.06, 31.52], [-7.03, 2.23, 31.52], [-8.37, 2.23, 29.42], [-9.67, 0.06, 29.43], [-11.72, 0.06, 27.82], [-7.21, 2.24, 27.25], [-2.94, 2.25, 49.59], [-3.98, 0.08, 50.29], [-5.45, 0.07, 48.08], [-1.15, 2.24, 47.93], [-2.57, 2.24, 45.89], [-3.87, 0.08, 45.94], [-5.48, 0.07, 43.86], [-1.18, 2.24, 43.86], [-2.55, 2.24, 41.8], [-3.85, 0.07, 41.8], [-5.48, 0.07, 39.74], [-1.18, 2.24, 39.74], [-2.55, 2.24, 37.69], [-3.85, 0.07, 37.68], [-5.48, 0.07, 35.63], [-1.18, 2.24, 35.63], [-2.55, 2.24, 33.57], [-3.85, 0.07, 33.57], [-5.48, 0.07, 31.52], [-1.19, 2.24, 31.51], [-2.52, 2.23, 29.41], [-3.83, 0.07, 29.43], [-5.88, 0.07, 27.83], [-1.37, 2.23, 27.24], [-14.62, 2.25, 49.59], [-15.66, 0.08, 50.29], [-17.13, 0.07, 48.08], [-12.83, 2.24, 47.93], [-14.25, 2.24, 45.89], [-15.55, 0.08, 45.94], [-17.16, 0.07, 43.86], [-12.86, 2.24, 43.86], [-14.23, 2.24, 41.8], [-15.52, 0.07, 41.8], [-17.16, 0.07, 39.74], [-12.86, 2.24, 39.74], [-14.23, 2.24, 37.69], [-15.52, 0.07, 37.68], [-17.16, 0.07, 35.63], [-12.86, 2.24, 35.63], [-14.23, 2.24, 33.57], [-15.52, 0.07, 33.57], [-17.16, 0.07, 31.52], [-12.87, 2.23, 31.52], [-14.2, 2.23, 29.42], [-15.51, 0.07, 29.43], [-0.03, 0.06, 27.82], [-13.06, 2.23, 27.25]], "largest_force_eV_per_A": 0.051}, "run_times": ["structure search with the learned potential PET-MAD and D3 (240 atoms): 1,144 s on 16 vCPUs (AMD EPYC).", "r²SCAN+rVV10 potentials and edges of a bulk crystal in our DFT code, 2 runs (4 atoms): 3 to 4 s each on 16 vCPUs (AMD EPYC).", "HSE06 band edges of a bulk crystal in our DFT code, 2 runs (4 atoms): 4 to 7 s each on 16 vCPUs (AMD EPYC).", "r²SCAN+rVV10 relaxation of a slab in our DFT code, 5 runs (72 to 240 atoms): 76 to 1,027 s each on 16 vCPUs (AMD EPYC).", "r²SCAN+rVV10 single point of a slab in our DFT code, 5 runs (72 to 240 atoms): 63 to 385 s each on 16 vCPUs (AMD EPYC)."]}